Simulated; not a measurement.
{"series": "W in place of Ta at the dislocations of Ta", "what_changes": "the dislocation", "about": "These values are gathered from the members' own records, and the series may have further members that aren't given here. A pair of members is compared in the methods that have both. The methods disagree on it if two put it in opposite orders, each by more than any stated margin, and it's otherwise too close to tell if one is within that margin. Signs are counted likewise. A percentage is null where the mean size is within the margin. Agreement between methods doesn't show that they're right.", "quantities": [{"quantity": "the binding energy at the best place found, in eV (positive for attraction)", "methods_and_checks": ["Plane-wave PAW DFT, on periodic arrays of dislocations 1 to 4 nm apart. PBEsol relaxed the structures, or RPBE those of Fe, Co and Ni, and the other methods are single points. This kind of calculation narrowly missed its check against measurements. r²SCAN gave 9 of 13 bindings within a factor of 1.5 (median error 18%), while H in Al, N in Fe, O in Ta and Ag in Al were 36 to 70% too weak. Differences between like cases had 13 of 16 signs right, but a median error of 53%, where 50% was allowed. That covers only the hosts Al, Fe, Ni, Cu, Ag, Ta and W."], "members": [{"member": "1/2⟨111⟩ 71° mixed dislocation", "PBEsol": 0.06, "r²SCAN": 0.09, "RPBE": 0.09}, {"member": "1/2⟨111⟩ edge dislocation", "PBEsol": 0.06, "r²SCAN": 0.07, "RPBE": 0.08}, {"member": "1/2⟨111⟩ screw dislocation", "note": "Its record lists doubts.", "PBEsol": -0.01, "r²SCAN": -0.01, "RPBE": 0.0}, {"member": "⟨100⟩ edge dislocation", "PBEsol": 0.13, "r²SCAN": 0.14, "RPBE": 0.17}], "agreement": {"margin": 0.03, "all methods": {"on_each_member's_sign": {"agree": 3, "disagree": 0, "too_close_to_tell": 1}, "on_each_pair's_order": {"agree": 5, "disagree": 0, "too_close_to_tell": 1}}, "r²SCAN against PBEsol": {"on_each_member's_sign": {"agree": 3, "disagree": 0, "too_close_to_tell": 1}, "on_each_pair's_order": {"agree": 5, "disagree": 0, "too_close_to_tell": 1}, "mean_difference": 0.0125, "mean_absolute_difference_as_percent_of_the_mean_size": 19.2, "mean_absolute_difference_in_changes_between_members_as_percent_of_their_mean_size": 21.4}, "RPBE against PBEsol": {"on_each_member's_sign": {"agree": 3, "disagree": 0, "too_close_to_tell": 1}, "on_each_pair's_order": {"agree": 5, "disagree": 0, "too_close_to_tell": 1}, "mean_difference": 0.025, "mean_absolute_difference_as_percent_of_the_mean_size": 38.5, "mean_absolute_difference_in_changes_between_members_as_percent_of_their_mean_size": 23.8}}}]}